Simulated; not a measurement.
{"material": "P-4m2 AlGaAs₂(001) [zincblende (100)] on Fd-3m C(100)", "family": "junctions of semiconductors and insulators", "design": {"substrate": "C", "film": "AlGaAs2", "fit": 1}, "method": "One abrupt interface between two stoichiometric slabs in vacuum, at 0 K, with the film strained to the substrate. Indices are on the axes of each space group's standard setting. Each crystal was relaxed beforehand in r²SCAN+rVV10 in VASP. The learned potential PET-MAD ranked its faces and endings, and with D3 chose the arrangement, and but for magnetic metals and some other magnets set the film's thinning and inner displacements and each slab's far face, which DFT holds as they are. r²SCAN+rVV10 in our DFT code (PAW, 480 eV, dipole correction) relaxed up to 6 Å on each side of the interface, and the same atoms of each slab alone, for up to three pairs of endings. The values are those of the pair with the highest work of separation less the cost of its two cuts, which is the potential's less what the bare slabs gain in DFT. A further search with PET-MAD and D3 then tried AlGaAs₂(001) with endings that keep alternate atoms of a plane, as on a chessboard. Its best pair of endings was relaxed in the same way, with its next if that was within 0.5 J/m², unless the potential put them over 1.5 J/m² behind the first search's best. They're ranked against single points of the first search's leading pair on that build, whose relaxed bare substrate they use where they share it. In that ranking the cuts' costs are from the bare slabs' DFT energies. Any lead of under 0.4 J/m² then counts as a tie, as does one against a further pair that rests on the cost of a slab whose two faces are unlike. Band edges are those of the unstrained bulk crystals in HSE06, plus any spin–orbit shift, lined up by the atoms' potentials in each slab's middle, and followed to the interface along any field there. The spin–orbit shifts of AlGaAs₂ are from r²SCAN in VASP.", "check_against_measurements": {"summary": "The valence offsets were compared with published measurements on 103 pairs, whatever face was measured, and the conduction offsets on 40, many of them derived from measured gaps. They were 0.91 and 0.93 eV off (root mean square). Half of the valence offsets were within 0.38 eV, but 19 missed by over 1 eV, and the worst by 3.9 eV. Sorted afterwards, those with a face that is said to be made neutral by a partly filled plane, or with a warning of a field, did no better than predicting no change, and those with a gap of over 6 eV were about 1.2 eV off. The work and the dipole are unchecked. About a fifth of the library was added after this comparison: most of its magnets, ordered alloys and semimetals, every crystal of over 24 atoms, and those with Pr, Nd or a noble gas.", "properties": {"valence offset": {"bar": "missed, with a mean error in a change of 0.92 eV, against a bar of 0.35 and 1.76 for predicting no change", "least_change_taken_as_resolved": "0.95 eV"}, "conduction offset": {"bar": "missed, with a mean error in a change of 0.70 eV, against a bar of 0.35 and 1.42 for predicting no change", "least_change_taken_as_resolved": "0.95 eV"}}}, "known_limit": "Our DFT code often warns that a k-mesh, which is shifted off Γ, lacks the crystal's symmetry. For 107 bulk crystals with that warning, the HSE06 gaps were within 0.1 eV of VASP's. Its effect on the slabs is untested.", "warnings": ["Under this face, AlGaAs₂'s ordered cell has planes with unlike shares of Ga and Al, where a random alloy's are alike. So its bare levels and the values belong to this ordering and ending, and needn't be the alloy's.", "AlGaAs₂ is a small ordered cell, which stands for a crystal whose mixed atoms are usually disordered. Its gap and band edges may differ from a random one's by a few tenths of an eV.", "Nothing tests how far the two crystals would react in time, or whether this interface could be grown. Other faces, endings or oxygen contents can give very different values."], "caution": "Some of these results are doubtful; see the notes after them.", "substrate": {"formula": "C", "space_group": "Fd-3m", "lattice_lengths_A": [3.559, 3.559, 3.559], "face": "(100)", "cells_in_the_ending": 1, "outer_planes_before_relaxing": "C, C at 0.9 Å, C at 1.8 Å, C at 2.7 Å", "hse06_gap_eV": 5.3, "r2scan_rvv10_gap_without_spin_orbit_coupling_eV": 4.34, "spin_orbit_coupling_included": false, "bare_ionisation_energy_eV": null, "bare_electron_affinity_eV": null}, "film": {"formula": "AlGaAs2", "space_group": "P-4m2", "lattice_lengths_A": [3.996, 3.996, 5.672], "face": "(001)", "cells_in_the_ending": 2, "outer_planes_before_relaxing": "Ga, As₂ at 1.4 Å, Al₂ at 2.8 Å", "on_the_relaxed_bare_face": "each element's outermost atom lies at a depth of 0.0 Å for Ga, 0.1 Å for As and 1.6 Å for Al", "note": "The lattice lengths are the unstrained crystal's, and the bare levels the strained film's.", "hse06_gap_eV": 1.75, "r2scan_rvv10_gap_without_spin_orbit_coupling_eV": 1.46, "spin_orbit_coupling_included": true, "bare_ionisation_energy_eV": null, "bare_electron_affinity_eV": null}, "fit": "2 cells of AlGaAs₂(001) on 5 of C(100), with [110] along [01-3], in 31.7 Å² and 122 atoms; the film is strained by −0.4% and −0.4% in the plane and +0.4% along its normal", "values": {"valence_offset_eV": null, "conduction_offset_eV": null, "work_of_separation_J_per_m2": null, "shortest_distance_across_A": 1.95, "interface_dipole_eV": null, "alignment": null}, "standard_errors": {"work_of_separation_J_per_m2": null, "valence_offset_eV": null, "conduction_offset_eV": null, "interface_dipole_eV": null, "shortest_distance_across_A": 0.01}, "definitions": {"valence_offset_eV": "The film's valence edge less the substrate's.", "conduction_offset_eV": "The film's conduction edge less the substrate's.", "work_of_separation_J_per_m2": "The energy to part the interface into two relaxed slabs, with the film still strained.", "shortest_distance_across_A": "The shortest distance between an atom of the substrate and one of the film.", "interface_dipole_eV": "How far joining raises the film's levels against the substrate's, from where a common vacuum level puts them.", "standard_errors": "Rough allowances for tied endings, a field in a slab, charge in r²SCAN's bands or a semimetal's gap on the k-mesh. They aren't statistical, and leave out the method's own error."}, "search": ["C ends, before relaxing and in one cell of its face, in C, C at 0.9 Å, C at 1.8 Å, C at 2.7 Å", "AlGaAs₂(001) is made neutral by a partly filled outer plane, and ends, before relaxing and in 2 cells of its face, in Ga, As₂ at 1.4 Å, Al₂ at 2.8 Å", "AlGaAs₂'s indices are on its ordered cell's axes, and its (001) is the (100) face of its parent zincblende", "the far face of C, away from the interface, is capped with hydrogen, which the count of atoms includes"], "other_endings": null, "bonding": "shortest distance across 1.95 Å (As–C, the film's atom first); contacts within 1.17 times their covalent radii and 0.7 Å of both atoms' shortest: As–C 6.3 per nm² at 1.95–1.98 Å, Al–C 6.3 per nm² at 2.00–2.07 Å, Ga–C 6.3 per nm² at 2.05–2.07 Å", "structure": {"cell_A": [[2.516, 5.033, 0.0], [-5.033, 2.516, 0.0], [0.0, 0.0, 50.4]], "symbols": "C C C C C C C C C C C C C C C C H H C C C C C C C C C C C C C C C C H H C C C C C C C C C C C C C C C C H H C C C C C C C C C C C C C C C C H H C C C C C C C C C C C C C C C C H H Ga As As Al Al As As Ga Ga As As Al Al As As Ga Ga As As Al Al As As Ga Ga As As Al Al As As Ga", "substrate_atoms": 90, "positions_from_the_learned_potential_A": [[-2.37, 3.78, 8.37], [-2.52, 2.52, 9.2], [-1.26, 2.52, 10.1], [-1.26, 3.77, 10.98], [-2.52, 3.77, 11.87], [-2.52, 2.52, 12.76], [-1.26, 2.52, 13.65], [-1.26, 3.77, 14.54], [-2.52, 3.77, 15.43], [-2.52, 2.52, 16.32], [-1.26, 2.52, 17.21], [-1.26, 3.78, 18.09], [-2.52, 3.74, 18.99], [-2.52, 2.5, 19.94], [-1.19, 2.55, 20.79], [-1.22, 3.78, 21.68], [-2.76, 3.78, 7.35], [-1.36, 3.77, 8.11], [-2.37, 6.29, 8.37], [-2.52, 5.03, 9.2], [-1.26, 5.03, 10.1], [-1.26, 6.29, 10.98], [-2.52, 6.29, 11.87], [-2.52, 5.03, 12.76], [-1.26, 5.03, 13.65], [-1.26, 6.29, 14.54], [-2.52, 6.29, 15.43], [-2.52, 5.03, 16.32], [-1.26, 5.03, 17.21], [-1.26, 6.28, 18.09], [-2.52, 6.29, 18.95], [-2.52, 4.97, 19.83], [-1.33, 5.0, 20.81], [-1.75, 6.28, 21.58], [-2.76, 6.29, 7.35], [-1.36, 6.29, 8.11], [0.15, 1.26, 8.37], [2.51, 5.03, 9.2], [-3.78, 2.52, 10.1], [-3.77, 3.77, 10.98], [-0.0, 1.26, 11.87], [0.0, 0.0, 12.76], [-3.77, 2.52, 13.65], [-3.77, 3.77, 14.54], [-0.0, 1.26, 15.43], [0.0, 0.0, 16.32], [-3.77, 2.52, 17.21], [-3.78, 3.77, 18.09], [0.0, 1.27, 18.96], [0.0, 0.0, 19.79], [-3.87, 2.51, 20.79], [-4.18, 3.79, 21.59], [-0.25, 1.26, 7.35], [-3.88, 3.77, 8.11], [0.15, 3.78, 8.37], [-0.01, 2.52, 9.2], [1.26, 2.52, 10.1], [1.26, 3.77, 10.98], [-0.0, 3.77, 11.87], [-0.0, 2.52, 12.76], [1.26, 2.52, 13.65], [1.26, 3.77, 14.54], [-0.0, 3.77, 15.43], [-0.0, 2.52, 16.32], [1.26, 2.52, 17.21], [1.26, 3.78, 18.08], [-0.0, 3.81, 18.98], [0.02, 2.58, 19.84], [-3.77, 5.03, 20.73], [1.65, 3.76, 21.57], [-0.25, 3.78, 7.35], [1.15, 3.77, 8.11], [-2.37, 1.26, 8.37], [-0.01, 5.03, 9.2], [1.26, 5.03, 10.1], [-1.26, 1.26, 10.98], [-0.0, 6.29, 11.87], [-0.0, 5.03, 12.76], [1.26, 5.03, 13.65], [-1.26, 1.26, 14.54], [-0.0, 6.29, 15.43], [-0.0, 5.03, 16.32], [1.26, 5.03, 17.21], [-1.25, 1.27, 18.1], [-2.52, 1.27, 19.01], [0.02, 5.06, 19.93], [1.35, 5.04, 20.76], [-0.79, 1.28, 21.57], [-0.25, 6.29, 7.35], [-1.36, 1.26, 8.11], [-0.12, 6.26, 43.05], [0.6, 4.09, 42.99], [-3.36, 3.39, 43.0], [2.4, 5.0, 41.5], [-1.37, 3.74, 41.5], [-0.75, 1.85, 40.05], [-2.0, 5.63, 40.05], [-0.12, 6.25, 38.64], [1.14, 2.48, 38.64], [0.51, 4.36, 37.21], [-3.26, 3.11, 37.21], [2.4, 4.99, 35.79], [-1.38, 3.74, 35.79], [-0.75, 1.85, 34.37], [-2.0, 5.62, 34.37], [-0.12, 6.25, 32.94], [1.14, 2.48, 32.94], [0.51, 4.36, 31.52], [-3.26, 3.11, 31.52], [2.4, 4.99, 30.1], [-1.38, 3.74, 30.1], [-0.75, 1.85, 28.67], [-2.0, 5.62, 28.67], [-0.11, 6.23, 27.17], [1.14, 2.47, 27.32], [0.37, 4.15, 25.77], [-3.04, 3.31, 25.82], [2.42, 5.06, 25.01], [0.25, 3.92, 23.09], [-1.44, 1.42, 23.43], [-1.44, 6.03, 23.47], [-2.74, 3.77, 23.08]], "relaxed_positions_A": [[-2.37, 3.78, 8.37], [-2.52, 2.52, 9.2], [-1.26, 2.52, 10.1], [-1.26, 3.77, 10.98], [-2.52, 3.77, 11.87], [-2.52, 2.52, 12.76], [-1.26, 2.52, 13.65], [-1.26, 3.77, 14.54], [-2.52, 3.77, 15.43], [-2.52, 2.52, 16.32], [-1.26, 2.52, 17.21], [-1.26, 3.78, 18.1], [-2.52, 3.75, 18.99], [-2.52, 2.49, 19.94], [-1.21, 2.54, 20.79], [-1.23, 3.78, 21.69], [-2.76, 3.78, 7.35], [-1.36, 3.77, 8.11], [-2.37, 6.29, 8.37], [-2.52, 5.03, 9.2], [-1.26, 5.03, 10.1], [-1.26, 6.29, 10.98], [-2.52, 6.29, 11.87], [-2.52, 5.03, 12.76], [-1.26, 5.03, 13.65], [-1.26, 6.29, 14.54], [-2.52, 6.29, 15.43], [-2.52, 5.03, 16.32], [-1.26, 5.03, 17.21], [-1.25, 6.28, 18.1], [-2.52, 6.27, 18.96], [-2.53, 4.98, 19.85], [-1.32, 5.01, 20.8], [-1.71, 6.27, 21.58], [-2.76, 6.29, 7.35], [-1.36, 6.29, 8.11], [0.15, 1.26, 8.37], [2.51, 5.03, 9.2], [-3.78, 2.52, 10.1], [-3.77, 3.77, 10.98], [-0.0, 1.26, 11.87], [0.0, 0.0, 12.76], [-3.77, 2.52, 13.65], [-3.77, 3.77, 14.54], [0.0, 1.26, 15.43], [0.0, 0.0, 16.32], [-3.77, 2.52, 17.21], [-3.77, 3.77, 18.09], [0.0, 1.28, 18.97], [-0.0, -0.01, 19.8], [-3.86, 2.5, 20.77], [-4.18, 3.78, 21.56], [-0.25, 1.26, 7.35], [-3.88, 3.77, 8.11], [0.15, 3.78, 8.37], [-0.01, 2.52, 9.2], [1.26, 2.52, 10.1], [1.26, 3.77, 10.98], [-0.0, 3.77, 11.87], [0.0, 2.52, 12.76], [1.26, 2.52, 13.65], [1.26, 3.77, 14.54], [0.0, 3.77, 15.43], [0.0, 2.52, 16.32], [1.26, 2.52, 17.21], [1.26, 3.78, 18.09], [0.0, 3.8, 18.99], [0.02, 2.58, 19.85], [-3.77, 5.04, 20.76], [1.67, 3.76, 21.63], [-0.25, 3.78, 7.35], [1.15, 3.77, 8.11], [-2.37, 1.26, 8.37], [-0.01, 5.03, 9.2], [1.26, 5.03, 10.1], [-1.26, 1.26, 10.98], [-0.0, 6.29, 11.87], [0.0, 5.03, 12.76], [1.26, 5.03, 13.65], [-1.26, 1.26, 14.54], [0.0, 6.29, 15.43], [0.0, 5.03, 16.32], [1.26, 5.03, 17.21], [-1.26, 1.27, 18.1], [-2.51, 1.26, 19.02], [0.01, 5.05, 19.94], [1.35, 5.04, 20.79], [-0.77, 1.28, 21.58], [-0.25, 6.29, 7.35], [-1.36, 1.26, 8.11], [0.1, 6.3, 43.02], [0.82, 4.14, 42.96], [-3.14, 3.44, 42.97], [2.62, 5.04, 41.47], [-1.16, 3.79, 41.47], [-0.53, 1.9, 40.03], [-1.78, 5.67, 40.03], [0.1, 6.3, 38.61], [1.36, 2.53, 38.61], [0.73, 4.41, 37.18], [-3.04, 3.15, 37.18], [2.62, 5.04, 35.76], [-1.16, 3.78, 35.76], [-0.53, 1.9, 34.34], [-1.78, 5.67, 34.34], [0.1, 6.3, 32.91], [1.36, 2.53, 32.91], [0.73, 4.41, 31.49], [-3.04, 3.15, 31.49], [2.62, 5.04, 30.07], [-1.16, 3.78, 30.07], [-0.53, 1.9, 28.65], [-1.78, 5.67, 28.65], [0.11, 6.29, 27.13], [1.36, 2.53, 27.29], [0.49, 4.19, 25.79], [-2.9, 3.35, 25.76], [2.59, 4.95, 24.96], [0.2, 3.83, 23.09], [-1.1, 1.51, 23.48], [-1.09, 6.07, 23.45], [-2.78, 3.68, 23.06]], "largest_force_eV_per_A": 0.198}, "notes_on_the_results": {"warnings": ["Alone, the slab of C has states deep in its gap, as a face that isn't fully reconstructed does. Its bare levels, the dipole and the work may therefore be far from a real surface's, and so may the line-up where the crystals hardly bond.", "AlGaAs₂'s bare levels, and so the dipole, are those of its partly filled plane, and may be far from a real surface's. So may the line-up, where the crystals hardly bond.", "The joined cell has rearranged, moving an atom of Ga in AlGaAs₂ by 2.2 Å, and another search could end elsewhere.", "Alone, the slab of AlGaAs₂ has rearranged, moving an atom of Ga by 1.2 Å. Its bare levels are that slab's, and the work is measured against it.", "Another arrangement ties with the reported one, so its values could have come first."], "why_null": "Values of other_endings, bare_ionisation_energy_eV, bare_electron_affinity_eV, work_of_separation_J_per_m2, interface_dipole_eV, valence_offset_eV, conduction_offset_eV and alignment that aren't known to be sound are left out."}, "run_times": ["structure search with the learned potential PET-MAD and D3 (122 atoms): 541 s on 16 vCPUs (AMD EPYC).", "r²SCAN+rVV10 potentials and edges of a bulk crystal in our DFT code, 2 runs (2 to 4 atoms): 7 s each on 16 vCPUs (AMD EPYC, Intel Xeon).", "HSE06 band edges of a bulk crystal in our DFT code, 2 runs (2 to 4 atoms): 4 to 9 s each on 16 vCPUs (AMD EPYC).", "r²SCAN+rVV10 relaxation of a slab in our DFT code, 3 runs (32 to 122 atoms): 43 to 948 s each on 16 vCPUs (Intel Xeon).", "r²SCAN+rVV10 single point of a slab in our DFT code, 3 runs (32 to 122 atoms): 15 to 88 s each on 16 vCPUs (AMD EPYC, Intel Xeon).", "structure search with the learned potential PET-MAD and D3 (122 atoms): 713 s on 16 vCPUs (AMD EPYC).", "r²SCAN+rVV10 single point of a slab in our DFT code, 7 runs (32 to 122 atoms): 55 to 191 s each on 8 vCPUs (Intel Xeon).", "potentials and band edges of a bulk crystal in our DFT code, in r²SCAN+rVV10, 2 runs (2 to 4 atoms): 6 to 11 s each on 16 vCPUs (AMD EPYC).", "r²SCAN+rVV10 relaxation of a slab in our DFT code, 2 runs (122 atoms): 313 to 785 s each on 16 vCPUs (Intel Xeon).", "r²SCAN+rVV10 relaxation of a slab in our DFT code, 2 runs (32 atoms): 127 to 135 s each on 8 vCPUs (Intel Xeon).", "energies of bare slabs, with their faces cut and relaxed, in the learned potential PET-MAD with D3, 2 runs (32 atoms): 18 to 19 s each on 4 vCPUs (AMD EPYC).", "HSE06 band edges of C, at listed points and over the zone, in our DFT code (2 atoms): 6 s on 16 vCPUs (AMD EPYC).", "HSE06 band edges of AlGaAs₂, at listed points and over the zone, in our DFT code (4 atoms): 11 s on 16 vCPUs (AMD EPYC)."]}